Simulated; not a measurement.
{"formula": "VNiPt4", "space_group": "Cmmm", "property": "Bader charges", "method": {"name": "r²SCAN, with Bader's analysis of the density", "program": "our DFT code", "known_error": "In our tests on over 100 crystals, our DFT code's and VASP's mean charges of an element differed by 0.01 e in the median, and by about 0.3 e at most, in perchlorates, where our DFT code's match a calculation with all the electrons."}, "notes": ["A Bader charge is not an oxidation state: in a salt it's usually smaller, and in an alloy it also counts how the atoms share the space.", "Our own script averages the atoms' charges, and gives any maximum of the density on a bond between two like atoms of a non-metal or metalloid to those atoms.", "Electrons between the atoms, as in an electride, count as an atom's unless the density has a maximum there.", "The values leave out spin–orbit coupling.", "The remaining notes are on the crystal's structure and ground state.", "r²SCAN can give a metal moments that are too large, or that the real one lacks, and can choose the wrong order."], "structure": {"cell": {"a": 3.854, "b": 11.361, "c": 3.867}, "sites": [["V", "2a", 0, 0, 0], ["Ni", "2c", 0.5, 0, 0.5], ["Pt", "4i", 0, 0.3481, 0], ["Pt", "4j", 0, 0.1571, 0.5]], "relaxed_in": "r²SCAN", "starting_structure": "a guess, made by putting other elements into another crystal's structure, and relaxing or resizing it with learned potentials"}, "values": {"mean_charges_e": {"V": 1.45, "Ni": 0.26, "Pt": -0.43}, "mean_basin_volumes_Å3": {"V": 8.5, "Ni": 10.0, "Pt": 16.5}}, "ground_state": {"method": "r²SCAN", "program": "our DFT code", "energy_above_hull_meV_per_atom": 0, "magnetic_order": "ferromagnetic"}, "run_times": {"this_property": ["Our DFT code, r²SCAN single point with Bader charges (6 atoms, 1,280 k-points, spin-polarised): 53 s on 16 vCPUs (AMD EPYC)."]}}